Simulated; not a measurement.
{"formula": "Ba2HfF8", "space_group": "Pnma", "property": "elastic stiffness", "method": {"name": "r²SCAN, from the stresses under strains of about 1% with the atoms relaxed, at 0 K", "program": "dft", "known_error": "In our tests of r²SCAN on semiconductors and insulators without moments, the bulk modulus was typically 6% from the measured one (167 crystals), and the shear modulus 4%, mostly too high (57)."}, "notes": ["The constants are the independent ones, in Voigt's notation, with x along a and y in the plane of a and b.", "The first three moduli are a polycrystal's, as Hill's means of Reuss's and Voigt's bounds, and they give the sound speeds and the Debye temperature. The hydrostatic bulk modulus is a single crystal's, in the limit of zero pressure. The minimum conductivity is Cahill's estimate of what vibrations alone would carry in the same solid fully disordered, at high temperature, and isn't the crystal's.", "An elastically stable crystal can still have unstable vibrations.", "The values leave out spin–orbit coupling.", "The remaining notes are on the crystal's structure and ground state.", "The gap of a halide in r²SCAN is typically 25 to 35% too narrow, by our tests."], "values": {"bulk_modulus_GPa": 56.6, "shear_modulus_GPa": 28.1, "young_modulus_GPa": 72.3, "poisson_ratio": 0.29, "elastically_stable": true, "elastic_constants_GPa": {"C11": 68.0, "C12": 29.5, "C13": 36.6, "C22": 97.4, "C23": 55.2, "C33": 134, "C44": 33.3, "C55": 24.5, "C66": 26.0}, "density_g_per_cm3": 6.23, "hydrostatic_bulk_modulus_GPa": 52.9, "bulk_modulus_bounds_GPa": [52.9, 60.3], "shear_modulus_bounds_GPa": [27.5, 28.7], "universal_anisotropy_index": 0.35, "bulk_over_shear_modulus": 2.02, "young_moduli_along_x_y_z_GPa": [55.2, 71.1, 96.4], "linear_compressibilities_along_x_y_z_per_TPa": [11.1, 5.73, 2.06], "longitudinal_sound_speed_km_per_s": 3.89, "transverse_sound_speed_km_per_s": 2.12, "mean_sound_speed_km_per_s": 2.37, "debye_temperature_K": 288, "minimum_lattice_thermal_conductivity_W_per_m_K": 0.76}, "structure": {"cell": {"a": 9.692, "b": 5.6, "c": 11.897}, "sites": [["Ba", "4c", 0.0542, 0.25, 0.1603], ["Ba", "4c", 0.1387, 0.25, 0.5587], ["Hf", "4c", 0.2578, 0.25, 0.8588], ["F", "4c", 0.3528, 0.25, 0.0249], ["F", "4c", 0.3642, 0.25, 0.6929], ["F", "8d", 0.0932, 0.0111, 0.3628], ["F", "8d", 0.1435, 0.0168, 0.9619], ["F", "8d", 0.1573, 0.0119, 0.7547]], "relaxed_in": "r²SCAN", "starting_structure": "a guess, made by putting other elements into another crystal's structure, and relaxing or resizing it with learned potentials"}, "ground_state": {"method": "r²SCAN", "program": "dft", "energy_above_hull_meV_per_atom": 0, "magnetic_order": "none"}, "run_times": {"this_property": ["r²SCAN relaxation in a fixed cell for the elastic constants, 7 runs (44 atoms, 36 k-points): from 22 s (3 steps) to 64 s (4 steps) on 16 vCPUs (Intel Xeon), summing to 5.6 min."]}}